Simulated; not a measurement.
{"subject": "Segregation of Ag to the Σ17 (530)[001] symmetric tilt boundary of Mo (bcc)", "series": ["Guests at the Σ17 (530)[001] symmetric tilt boundary of Mo (bcc), in which the guest changes", "Ag at the grain boundaries of Mo (bcc), in which the boundary changes", "Ag at the Σ17 (530)[001] symmetric tilt boundary of bcc metals, in which the host changes"], "method": "Plane-wave PAW r²SCAN, at a cutoff of 450 eV, with no spin–orbit coupling, zero-point energy or entropy. The periodic cell has 144 sites and one guest for every 0.87 nm² of the boundary, 9.5 Å from its images. Its size is fixed, and its second boundary, whose atoms are held, is 13.2 Å away. The learned potential PET-MAD proposed forms at the boundary from 22 starts. r²SCAN relaxed 6 of those forms, mostly the likeliest to be lowest. The perfect crystal, in a cell of 128 sites, was searched likewise. The starts had the guest both on sites and in holes, and an atom that it replaces goes to the perfect crystal. A guest beside a vacancy wasn't tried, and a large one may lie lower there. Relaxations ran to 0.015 eV/Å, looser than the program's default, on 4 k-points with a Gaussian smearing of 0.25 eV. Each energy is a single point on 25 k-points, at a smearing of 0.15 eV, with a search for lower electronic states, extrapolated to no smearing. In those the program solves a few k-points and interpolates to the rest, which isn't its default, and the search's trials take a coarser mesh. The other cells' meshes are about as dense. The other methods are such single points on r²SCAN's lowest structures, scaled to their own volume of Mo: PBEsol (330 eV, lengths × 0.9932) and RPBE (330 eV, lengths × 1.008). Neighbours are an element's atoms up to 1.25 times as far as its nearest. A segregation energy is a form's energy less that of the guest's lowest form in the perfect crystal, so a negative one means that the boundary binds it. Whether the guest would dissolve or precipitate isn't tested.", "known_errors": "In our tests on 14 cases in metals, twice the area moved the lowest segregation energy by 0.04 eV on average (6% of the mean size, and at most 0.20 eV), and the change in the work of separation by 0.05 eV on average (5% of the mean size, and at most 0.39 eV). Harder searches on other potentials found a form over 0.05 eV lower, in the bulk or at the boundary, in none of 40 random cases, and on the faces in 1 of 40.", "lab_check": "This sort missed its lab check, of segregation energies in metals. Differences between guests' enthalpies in one metal were off by 0.43 eV, or 139% of their measured size. The median of three of our higher-energy boundaries stood for a polycrystal. Ours is the lowest site's energy at 0 K, while a measurement is made hot, and averages over many sites.", "clean_boundary": {"method": "r²SCAN", "crystal": "bcc", "sigma": 17, "disorientation_deg": 28.07, "energy_J_m2": 2.053, "excess_volume_A": 0.22, "work_of_separation_J_m2": 4.55, "roomiest_hole_radius_A": 2.0, "roomiest_hole_radius_in_the_bulk_A": 1.76, "repeat_in_coincidence_cells": 1, "found_by": "A search of 2,924 trials on interatomic potentials, ranked by the learned PET-MAD, varied the grains' slide, the boundary's number of atoms and its repeat, at the crystal's composition. r²SCAN relaxed the lowest candidates, and this is the lowest of those that ended soundly, or the simplest that ties with it."}, "in_the_perfect_crystal": [{"form": "in place of Mo", "r²SCAN": {"site_without_the_guest": {"neighbours": "14 Mo at a mean 2.91 Å", "Voronoi_volume_A3": 15.6}, "guest_to_neighbours_A": {"Mo": [2.79, 2.79, 2.79, 2.79, 2.79, 2.79, 2.79, 2.79, 3.11, 3.11, 3.12, 3.12, 3.12, 3.12]}, "guest_Voronoi_volume_A3": 16.3, "largest_move_of_the_host_A": 0.06, "guest_Bader_charge_e": -0.61}}], "at_the_boundary": [{"form": "in place of Mo, 1.9 Å from the plane", "such_places_per_nm2": 6.91, "r²SCAN": {"site_without_the_guest": {"neighbours": "14 Mo at a mean 2.96 Å", "Voronoi_volume_A3": 16.7}, "guest_to_neighbours_A": {"Mo": [2.74, 2.75, 2.8, 2.83, 2.85, 2.92, 2.95, 3.04, 3.07, 3.12, 3.14, 3.21, 3.39, 3.39]}, "guest_Voronoi_volume_A3": 17.8, "largest_move_of_the_host_A": 0.29, "guest_Bader_charge_e": -0.54, "segregation_energy_eV": -0.89}}, {"form": "in place of Mo, 0.5 Å from the plane", "such_places_per_nm2": 6.91, "r²SCAN": {"site_without_the_guest": {"neighbours": "8 Mo at a mean 2.73 Å", "Voronoi_volume_A3": 15.9}, "guest_to_neighbours_A": {"Mo": [2.56, 2.56, 2.77, 2.78, 2.86, 2.87, 2.94, 3.0, 3.02, 3.08, 3.1]}, "guest_Voronoi_volume_A3": 16.8, "largest_move_of_the_host_A": 0.33, "guest_Bader_charge_e": -0.74, "segregation_energy_eV": -0.88}}, {"form": "in place of Mo, 0.7 Å from the plane (the roomiest site)", "such_places_per_nm2": 6.91, "r²SCAN": {"site_without_the_guest": {"neighbours": "13 Mo at a mean 2.99 Å", "Voronoi_volume_A3": 17.6}, "guest_to_neighbours_A": {"Mo": [2.76, 2.77, 2.8, 2.82, 2.84, 2.92, 3.03, 3.07, 3.09, 3.16, 3.21, 3.29, 3.32]}, "guest_Voronoi_volume_A3": 18.2, "largest_move_of_the_host_A": 0.2, "guest_Bader_charge_e": -0.52, "segregation_energy_eV": -0.81}}, {"form": "in place of Mo, 3.0 Å from the plane", "such_places_per_nm2": 6.91, "r²SCAN": {"site_without_the_guest": {"neighbours": "14 Mo at a mean 2.93 Å", "Voronoi_volume_A3": 16.2}, "guest_to_neighbours_A": {"Mo": [2.75, 2.78, 2.82, 2.85, 2.89, 2.9, 2.91, 2.94, 2.98, 3.13, 3.14, 3.14, 3.33, 3.34]}, "guest_Voronoi_volume_A3": 17.5, "largest_move_of_the_host_A": 0.47, "guest_Bader_charge_e": -0.56, "segregation_energy_eV": -0.75}}, {"form": "in place of Mo, 1.6 Å from the plane (the tightest site)", "such_places_per_nm2": 6.91, "r²SCAN": {"site_without_the_guest": {"neighbours": "8 Mo at a mean 2.71 Å", "Voronoi_volume_A3": 15.4}, "guest_to_neighbours_A": {"Mo": [2.55, 2.6, 2.72, 2.76, 2.77, 2.82, 2.95, 2.97, 2.98, 3.13, 3.17]}, "guest_Voronoi_volume_A3": 16.4, "largest_move_of_the_host_A": 0.27, "guest_Bader_charge_e": -0.71, "segregation_energy_eV": -0.38}}, {"form": "in place of Mo, 2.6 Å from the plane", "such_places_per_nm2": 6.91, "r²SCAN": {"site_without_the_guest": {"neighbours": "12 Mo at a mean 2.85 Å", "Voronoi_volume_A3": 15.5}, "guest_to_neighbours_A": {"Mo": [2.63, 2.66, 2.71, 2.72, 2.78, 2.82, 2.9, 2.96, 2.98, 3.0, 3.14, 3.15]}, "guest_Voronoi_volume_A3": 16.2, "largest_move_of_the_host_A": 0.18, "guest_Bader_charge_e": -0.66, "segregation_energy_eV": -0.08}}], "lowest_form": {"segregation_energy_eV": {"r²SCAN": -0.89, "PBEsol": -0.83, "RPBE": -0.85}, "agreement": "The methods agree on the sign. In r²SCAN, PBEsol and RPBE the boundary binds the guest. They span 0.06 eV, or 7% of the largest."}, "cohesion": {"method": "The cell is parted at the weakest cut that was found for the clean boundary (others may be as weak) by 13 Å of vacuum, with a dipole correction, and relaxed. The change in the work of separation is the guest's energy on the faces less that in its lowest form at the boundary (Rice and Wang's measure), so a positive one strengthens it and a negative one embrittles it. This is ideal brittle parting, with no plasticity, and it matters only as far as the guest gathers there. r²SCAN relaxed 4 of the potential's forms on the faces.", "lab_check": "This sort passed its lab check, of the sign of a guest's effect on cohesion in metals. Most of those measurements are loose, and the size of the change is unchecked.", "with_the_guest_in_its_lowest_form_on_or_just_under_either_face": {"form": "in place of Mo, 0.4 Å beyond the outermost plane of a face", "r²SCAN": {"site_without_the_guest": {"neighbours": "7 Mo at a mean 2.79 Å"}, "guest_off_that_site_A": 0.47, "guest_to_neighbours_A": {"Mo": [2.83, 2.84, 2.93, 2.93, 3.15, 3.15, 3.15, 3.34]}, "largest_move_of_the_host_A": 0.08, "guest_Bader_charge_e": -0.39, "change_in_work_function_eV": 0.02, "segregation_energy_eV": -2.61}, "change_in_work_of_separation_eV_per_guest": {"r²SCAN": -1.72, "PBEsol": -1.67, "RPBE": -1.78}, "at_this_coverage": {"r²SCAN": {"J_m2": -0.32, "percent_of_the_clean_work": -7.0}}, "agreement": "The methods agree on the sign. In r²SCAN, PBEsol and RPBE it lowers the work of separation of the boundary. They span 0.11 eV, or 6% of the largest."}, "with_the_guest_left_where_that_cut_finds_it": {"form": "in place of Mo, 1.1 Å beneath the outermost plane of a face, though open to the vacuum", "r²SCAN": {"site_without_the_guest": {"neighbours": "11 Mo at a mean 2.91 Å"}, "guest_off_that_site_A": 0.4, "guest_to_neighbours_A": {"Mo": [2.83, 2.84, 2.84, 2.84, 2.98, 3.01, 3.01, 3.16, 3.16, 3.33, 3.44]}, "largest_move_of_the_host_A": 0.14, "guest_Bader_charge_e": -0.5, "change_in_work_function_eV": 0.0, "segregation_energy_eV": -1.53}, "change_in_work_of_separation_eV_per_guest": {"r²SCAN": -0.64, "PBEsol": -0.64, "RPBE": -0.69}, "at_this_coverage": {"r²SCAN": {"J_m2": -0.12, "percent_of_the_clean_work": -2.6}}, "agreement": "The methods agree on the sign. In r²SCAN, PBEsol and RPBE it lowers the work of this parting, which isn't the easiest. They span 0.05 eV, or 7% of the largest."}}, "structure": {"about": "The lowest form at the boundary, relaxed in r²SCAN, in Å, from the guest outwards. The boundary is normal to z.", "cell": [[9.452, 0.0, 0.0], [4.726, 9.186, 0.0], [0.0, 0.0, 26.369]], "atoms": "Ag 0.00 0.00 0.00; Mo -1.39 -2.16 -0.95; Mo 1.53 2.28 0.07; Mo -1.66 2.26 0.08; Mo 1.10 -0.15 2.61; Mo 0.41 -2.57 1.16; Mo 1.77 -2.13 -0.94; Mo -1.51 0.58 -2.47; Mo 1.67 0.59 -2.47; Mo -0.43 2.08 2.22; Mo 3.11 0.07 -0.25; Mo -3.13 0.06 -0.23; Mo -2.06 -0.09 2.46; Mo 0.11 -1.54 -3.01; Mo 0.06 2.77 -1.96; Mo -2.72 -2.51 1.15; Mo 2.68 2.04 2.19; Mo -0.82 -2.31 3.27; Mo 0.16 -4.29 -1.37; Mo -3.04 -1.56 -3.02; Mo -3.08 2.79 -1.95; Mo 0.42 4.50 1.04; Mo 2.33 -2.34 3.30; Mo 3.22 2.79 -1.96; Mo 3.26 -1.56 -3.02; Mo -3.61 2.09 2.21; Mo 0.10 1.15 -4.63; Mo -0.63 0.37 4.77; Mo 4.28 -0.10 2.40; Mo -4.54 -2.08 -0.91; Mo 0.95 2.57 4.28; Mo 4.67 2.20 0.07; Mo -1.46 -3.73 -3.57; Mo -2.99 -4.28 -1.36; Mo 2.52 0.37 4.76; Mo 1.69 -3.73 -3.56; Mo 4.81 0.58 -2.48; Mo -2.20 2.57 4.27; Mo -1.48 3.31 -4.10; Mo -1.47 -1.01 -5.18; Mo 1.67 3.31 -4.10; Mo 1.68 -1.01 -5.18; Mo -3.97 -2.33 3.27; Mo -3.06 1.15 -4.62; Mo 0.86 -1.78 5.36; Mo 3.25 1.15 -4.62; Mo 0.79 -4.48 3.64; Mo 3.61 4.45 1.13; Mo -2.28 -1.77 5.33; Mo -3.79 0.37 4.75; Mo -2.36 -4.48 3.63; Mo 4.09 2.57 4.26; Mo -5.90 -2.52 1.16; Mo 0.11 -3.17 -5.71; Mo -4.61 -3.72 -3.55; Mo -4.62 -1.01 -5.18; Mo 0.90 0.92 6.94; Mo -0.71 -3.95 5.86; Mo -0.68 3.08 6.39; Mo 4.83 3.31 -4.11; Mo -1.48 1.70 -6.79; Mo 1.67 1.70 -6.79; Mo -3.04 -3.17 -5.71; Mo 0.12 -0.44 -7.32; Mo -2.26 0.92 6.93; Mo 0.09 3.86 -6.26; Mo 2.44 -3.96 5.87; Mo 2.47 3.08 6.39; Mo -6.13 -4.28 -1.36; Mo -0.69 -1.24 7.49; Mo -5.43 -1.77 5.33; Mo -3.03 -0.44 -7.32; Mo -5.51 -4.49 3.63; Mo 2.46 -1.24 7.49; Mo 3.28 -0.44 -7.32; Mo 3.25 3.86 -6.27; Mo -3.86 -3.95 5.86; Mo 4.05 0.92 6.93; Mo 6.72 4.47 1.04; Mo -1.45 -2.64 -7.85; Mo 1.70 -2.64 -7.85; Mo -3.84 -1.24 7.49; Mo 4.83 1.70 -6.80; Mo 0.89 -3.41 8.01; Mo -2.27 -3.41 8.01; Mo -6.20 -3.17 -5.71; Mo 5.62 3.08 6.39; Mo 0.03 2.23 -8.91; Mo -0.69 1.45 9.09; Mo 0.89 3.62 8.56; Mo -4.60 -2.64 -7.85; Mo 2.47 1.45 9.09; Mo -2.26 3.62 8.56; Mo -1.37 0.09 -9.55; Mo -1.53 4.43 -8.46; Mo 1.62 4.43 -8.46; Mo -3.12 2.23 -8.91; Mo 0.88 -0.71 9.64; Mo 1.78 0.09 -9.55; Mo 3.18 2.23 -8.92; Mo 6.40 3.86 -6.26; Mo -2.27 -0.71 9.64; Mo -3.83 1.45 9.09; Mo 0.25 -2.05 -9.89; Mo 4.04 3.62 8.56; Mo -5.42 -3.41 8.01; Mo 4.03 -0.71 9.64; Mo -2.90 -2.05 -9.89; Mo -4.52 0.09 -9.55; Mo -0.69 -2.87 10.18; Mo 3.40 -2.05 -9.89; Mo 4.77 4.43 -8.46; Mo 2.46 -2.87 10.18; Mo -3.84 -2.87 10.18; Mo 1.42 2.69 -10.97; Mo -1.73 2.69 -10.97; Mo 0.92 1.97 11.23; Mo -0.66 4.17 10.70; Mo -2.23 1.97 11.23; Mo 1.37 -4.29 -10.85; Mo 2.49 4.17 10.70; Mo -1.78 -4.29 -10.85; Mo -0.75 -0.15 11.84; Mo 2.40 -0.15 11.84; Mo 4.07 1.97 11.23; Mo 0.58 0.31 -12.14; Mo 4.57 2.69 -10.97; Mo -0.95 -1.90 -12.02; Mo 2.20 -1.90 -12.02; Mo -2.57 0.31 -12.14; Mo -3.90 -0.15 11.84; Mo 0.82 -2.35 12.29; Mo -4.93 -4.29 -10.85; Mo 3.73 0.31 -12.14; Mo -2.33 -2.35 12.29; Mo 5.64 4.17 10.70; Mo -4.10 -1.90 -12.02; Mo -0.54 2.54 -13.10; Mo 2.61 2.54 -13.10; Mo -5.48 -2.35 12.29; Mo -0.58 -4.51 12.93; Mo -3.73 -4.51 12.93; Mo 5.76 2.54 -13.10; Mo -6.88 -4.51 12.93"}, "run_times": ["relaxations with the learned potential PET-MAD, which propose the guest's sites, 3 runs (128 to 144 atoms): 97 to 164 s each on 16 vCPUs (AMD EPYC).", "r²SCAN relaxation, 13 runs (128 to 144 atoms): 177 to 614 s each on 8 vCPUs (AMD EPYC, Intel Xeon).", "r²SCAN single point, with a search for lower electronic states, in the DFT code, 3 runs (128 to 144 atoms): 340 to 1,396 s each on 16 vCPUs (AMD EPYC, Intel Xeon).", "r²SCAN single point, with a search for lower electronic states, in the DFT code, 2 runs (128 to 144 atoms): 37 to 78 s each on one H200.", "PBEsol stresses of the perfect crystal, for its lattice, in the DFT code (1 atoms): 5 s on 16 vCPUs (AMD EPYC).", "PBEsol single point, with a search for lower electronic states, in the DFT code, 2 runs (128 to 144 atoms): 274 to 450 s each on 16 vCPUs (AMD EPYC, Intel Xeon).", "PBEsol single point, with a search for lower electronic states, in the DFT code, 2 runs (128 to 144 atoms): 21 to 37 s each on one H200.", "RPBE stresses of the perfect crystal, for its lattice, in the DFT code (1 atoms): 4 s on 16 vCPUs (AMD EPYC).", "RPBE single point, with a search for lower electronic states, in the DFT code, 2 runs (128 to 144 atoms): 205 to 415 s each on 16 vCPUs (AMD EPYC).", "RPBE single point, with a search for lower electronic states, in the DFT code, 4 runs (128 to 144 atoms): 17 to 38 s each on one H100.", "r²SCAN single point, with a search for lower electronic states, in the DFT code, 7 runs (144 atoms): 49 to 86 s each on one H100.", "PBEsol single point, with a search for lower electronic states, in the DFT code, 3 runs (144 atoms): 23 to 34 s each on one H100.", "r²SCAN relaxation, in which at least one calculation stopped for want of memory: 581 s on 8 vCPUs (AMD EPYC).", "r²SCAN relaxation (144 atoms): 20 s on one H200.", "r²SCAN relaxation, 5 runs (144 to 145 atoms): 15 to 22 s each on one H100.", "RPBE single point, with a search for lower electronic states, in the DFT code (144 atoms): 31 s on one H200."]}